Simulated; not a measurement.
{"series": "Adsorption of the dimethylaminosilanes on amorphous HfO₂ with 6.7 F per nm²", "what_changes": "the number of amino groups", "about": "These values are gathered from the members' own records, and the series may have further members that aren't given here. A pair of members is compared in the methods that have both. The methods disagree on it if two put it in opposite orders, each by more than any stated margin, and it's otherwise too close to tell if one is within that margin. Signs are counted likewise. A percentage is null where the mean size is within the margin. Agreement between methods doesn't show that they're right.", "quantities": [{"quantity": "adsorption energy, in eV", "methods_and_checks": ["Plane-wave PAW DFT, with one adsorbate in a periodic slab's cell. A learned potential proposed the poses, r²SCAN+rVV10 relaxed the best, and the other functionals took its lowest structure, which they relaxed again on metals and left as it was elsewhere, so another form may be lower in them. Each value is for the lowest structure found in which the adsorbate stays whole, counted from the clean slab and the free adsorbate, and is negative for binding. A member that reacted in every start, or in effect in its lowest structure, is missing. Reactions weren't searched for and no barrier was calculated, so a member with no remark on a lower product may be only metastable too. Members can also differ in their cell, as each one's coverage shows, and unlike surfaces in their slab's thickness and in how fully they're ended."], "members": [{"member": "SiH4", "note": "0.8 per nm²; H partly bonded to the surface's Hf at 2.50 Å, reaching below the outermost atoms; counted from a metastable form of the clean slab; its class is unchecked against measurements", "r²SCAN+rVV10": -0.48, "rev-vdW-DF2": -0.39, "RPBE-D3": -0.44, "HSE06-D3": -0.57, "ωB97M-V": -0.53}, {"member": "SiH3(NMe2)", "note": "0.8 per nm²; N bonded to the surface's Hf at 2.49 Å, reaching below the outermost atoms; counted from a metastable form of the clean slab; its class is unchecked against measurements", "r²SCAN+rVV10": -1.35, "rev-vdW-DF2": -1.13, "RPBE-D3": -1.15, "HSE06-D3": -1.43, "ωB97M-V": -1.45}, {"member": "SiH(NMe2)3", "note": "0.8 per nm²; N bonded to the surface's Hf at 2.45 Å, reaching below the outermost atoms; counted from a metastable form of the clean slab; its class is unchecked against measurements", "r²SCAN+rVV10": -2.09, "rev-vdW-DF2": -1.65, "RPBE-D3": -1.63, "HSE06-D3": -2.06, "ωB97M-V": -2.24}], "agreement": {"margin": 0.05, "all methods": {"on_each_member's_sign": {"agree": 3, "disagree": 0}, "on_each_pair's_order": {"agree": 3, "disagree": 0}}, "rev-vdW-DF2 against r²SCAN+rVV10": {"on_each_member's_sign": {"agree": 3, "disagree": 0}, "on_each_pair's_order": {"agree": 3, "disagree": 0}, "mean_difference": 0.25, "mean_absolute_difference_as_percent_of_the_mean_size": 19.1, "mean_absolute_difference_in_changes_between_members_as_percent_of_their_mean_size": 21.7}, "RPBE-D3 against r²SCAN+rVV10": {"on_each_member's_sign": {"agree": 3, "disagree": 0}, "on_each_pair's_order": {"agree": 3, "disagree": 0}, "mean_difference": 0.233, "mean_absolute_difference_as_percent_of_the_mean_size": 17.9, "mean_absolute_difference_in_changes_between_members_as_percent_of_their_mean_size": 26.1}, "HSE06-D3 against r²SCAN+rVV10": {"on_each_member's_sign": {"agree": 3, "disagree": 0}, "on_each_pair's_order": {"agree": 3, "disagree": 0}, "mean_difference": -0.0467, "mean_absolute_difference_as_percent_of_the_mean_size": 5.1, "mean_absolute_difference_in_changes_between_members_as_percent_of_their_mean_size": 7.5}, "ωB97M-V against r²SCAN+rVV10": {"on_each_member's_sign": {"agree": 3, "disagree": 0}, "on_each_pair's_order": {"agree": 3, "disagree": 0}, "mean_difference": -0.1, "mean_absolute_difference_as_percent_of_the_mean_size": 7.7, "mean_absolute_difference_in_changes_between_members_as_percent_of_their_mean_size": 6.2}}}]}